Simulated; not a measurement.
{"subject": "Diffusion of the Si interstitial along the coincidence interface of Si-terminated CoSi2(111) with Ru(0001)", "series": ["Interstitials diffusing along the coincidence interface of Si-terminated CoSi2(111) with Ru(0001), in which the moving element changes", "Diffusion of the Si interstitial along interfaces of CoSi2 (fluorite), in which the liner or cap changes"], "method": "Plane-wave PAW r²SCAN, at a cutoff of 510 eV, with no spin–orbit coupling, zero-point energy, tunnelling or entropy. The periodic cell has 157 sites and one defect, 9.9 Å from its images. Its size is fixed, as are the atoms at its second interface, 15.3 Å away through the CoSi2 and 8.5 Å on the other side. The perfect crystal's cell has 96 sites, and meshes that are about as dense. The perfect crystal's lowest form was also relaxed in r²SCAN in a cell of 324 sites. That changes its lowest energy by -0.23 eV in r²SCAN, and the segregation energies count from there. PBEsol and RPBE take r²SCAN's change. The perfect crystal's barriers are still the smaller cell's. A learned potential proposed the defect's forms and the hops between them, some of several atoms at once, from 4.5 Å into the CoSi2, where heights are negative, to 1.0 Å beyond the interface. An optimiser of ours then relaxed on r²SCAN's forces the forms that might be lowest, and the forms and saddles of the lowest routes, aiming at 0.03 eV/Å, on 4 k-points and with a Gaussian smearing of 0.25 eV. Those runs had no spin. Hops in which atoms pass from site to site in a ring round the cell, or that take an antisite about half its width from the rest of the defect, were left out. Each relaxed hop was traced from end to end, in steps that move no atom by more than about 1 Å, so a short one may have no points but its ends and its top. No frequencies were calculated. Each energy is a single point on 27 k-points, with a search for lower electronic states, extrapolated from a smearing of 0.15 eV. There the program solves a few k-points and interpolates to the rest, and the search's trials take a coarser mesh. The other methods are such single points on r²SCAN's deciding structures, on 27 k-points, scaled to their own volume of CoSi2: PBEsol (390 eV, lengths × 0.9993) and RPBE (390 eV, lengths × 1.0144). Lengths, charges and moments are r²SCAN's. A route is a chain of hops that carries the defect on without end, at least partly along the named direction, and its migration barrier is its highest point over that defect's lowest form. Forms with Si on the other element's site, beside an extra atom of that, were sought too, and a barrier counts from one if it's lowest. Hops to them weren't sought systematically, though any that turned up count, and that atom wasn't followed away. The clean interface has the crystal's composition, and a strongly bound defect may mean that a real one doesn't. Each migration barrier counts from the lowest state in its own cell, so where the interface binds the mover it can have a higher one than the crystal and still carry more.", "known_errors": "In random cases without a gap, a second search, twice as hard and on another potential, changed the easiest direction's value by 0.03 eV on average (2% of the mean value), and by over 0.1 eV in 4 of 32, and the other direction's by 0.02 eV on average (1% of the mean value), and by over 0.1 eV in 3 of 32. In tests, mostly of metals' grain boundaries, a new search in a cell of about twice the area changed the easiest direction's value by 0.15 eV on average (8% of the mean value), and by over 0.1 eV in 7 of 12, and the other direction's by 0.13 eV on average (6% of the mean value), and by over 0.1 eV in 3 of 11. One ordered boundary or interface at 0 K isn't a real one, which is more disordered and has many routes. ", "lab_check": "This sort missed its lab check, of activation energies along wires' interfaces. Differences between liners or caps were off by 0.39 eV, or 128% of their measured size. Real liners and caps are often amorphous, and ours are crystals.", "clean_interface": {"method": "r²SCAN", "surface_cells_of_wire_and_partner": [7, 13], "angle_between_their_shortest_lattice_vectors_deg": 5.2, "wire_strain_percent": 0, "partner_principal_strains_percent": [2.0, 2.0], "wire_thickness_A": 15.3, "partner_thickness_A": 8.5, "wire_atoms_in_a_full_layer": 21, "wire_atoms_added_at_the_interface": 0, "wires_outer_layers": [{"atoms": 21, "spacing_from_the_partners_first_layer_A": 2.6}], "pairs_across_the_interface": {"Co-Ru": {"shortest_A": 2.7, "within_3.26_A": {"pairs_per_nm2": 17.5, "mean_A": 2.77}}, "Si-Ru": {"shortest_A": 2.28, "within_3.08_A": {"pairs_per_nm2": 29.2, "mean_A": 2.61}}}, "a_layer_of_the_wire": "It has 3 planes, over which its values are means. The outermost plane is 1.89 Å from the partner's first layer.", "work_of_separation_J_m2": 3.85, "work_of_parting_one_layer_within_the_wire_J_m2": 3.13, "found_by": "learned potentials' searches over translations and the number of the wire's formula units, with the lowest forms relaxed in r²SCAN. The orientation and termination were chosen, and the interface was kept sharp."}, "doubts": ["Some of these results are doubtful; see the notes after them."], "in_the_perfect_crystal": [{"defect": "the Si interstitial", "searched": {"PET-MAD": {"starts": 61, "forms": 1, "paths": 4}, "r²SCAN": {"forms": 4, "paths": 1}}, "forms": [{"form": "A", "antisites": ["Si on Co"], "atoms_between_sites": ["Co"], "Si_atom_farthest_off_a_site": {"neighbours_A": {"Si": [2.44, 2.45, 2.45, 2.45, 2.45, 2.46, 2.46, 2.46]}, "next_atom_beyond_those_A": 3.72, "Voronoi_volume_A3": 12.7, "from_the_nearest_Si_site_A": 2.3, "Bader_charge_e": -0.79}, "host_atoms_well_off_their_sites": 2, "over_the_lowest_form_eV": {"r²SCAN": 0.0}}, {"form": "B", "antisites": ["Si on Co"], "atoms_between_sites": ["Co"], "Si_atom_farthest_off_a_site": {"neighbours_A": {"Co": [2.23], "Si": [2.41, 2.41, 2.41, 2.42, 2.58, 2.58, 2.59, 2.59]}, "next_atom_beyond_those_A": 3.72, "Voronoi_volume_A3": 12.5, "from_the_nearest_Si_site_A": 2.28, "Bader_charge_e": -0.43}, "host_atoms_well_off_their_sites": 2, "over_the_lowest_form_eV": {"r²SCAN": 0.09}}, {"form": "C", "atoms_between_sites": ["Si"], "Si_atom_farthest_off_a_site": {"neighbours_A": {"Si": [2.47, 2.47, 2.47, 2.47, 2.47, 2.48, 2.48, 2.48], "Co": [2.54, 2.54, 2.54, 2.54, 2.54, 2.55]}, "next_atom_beyond_those_A": 4.4, "Voronoi_volume_A3": 10.5, "from_the_nearest_Si_site_A": 2.3, "Bader_charge_e": 0.46}, "host_atoms_well_off_their_sites": 1, "over_the_lowest_form_eV": {"r²SCAN": 0.97}}], "main_hops": [{"hop": 1, "between_forms": ["C", "C"], "atoms_that_move_A": [["Si", 2.25], ["Si", 2.25]], "Si_at_the_top": {"neighbours_A": {"Co": [2.12, 2.23, 2.23], "Si": [2.2, 2.3, 2.3]}, "next_atom_beyond_those_A": 2.6, "Voronoi_volume_A3": 11.8}, "top_over_its_two_ends_eV": {"r²SCAN": [2.06, 2.06]}, "top_over_the_lowest_form_eV": {"r²SCAN": 3.03}}], "lowest_route_in_any_direction": {"hops_in_a_repeat": 1, "repeat_A": 3.76, "highest_hop": 1, "migration_barrier_eV": {"r²SCAN": 3.03, "PBEsol": 2.78, "RPBE": 2.61}}}], "at_the_interface": [{"defect": "the Si interstitial", "searched": {"PET-MAD": {"starts": 246, "forms": 19, "paths": 301}, "r²SCAN": {"forms": 9, "paths": 4, "further_tops_looked_at": 7}}, "forms": [{"form": "A", "antisites": ["Si on Co"], "atoms_between_sites": ["Co"], "Si_atom_farthest_off_a_site": {"height_A": -0.95, "neighbours_A": {"Ru": [2.58, 2.58, 2.58], "Si": [2.62, 2.62, 2.62, 2.64, 2.64, 2.65, 3.1]}, "next_atom_beyond_those_A": 3.75, "Voronoi_volume_A3": 14.8, "from_the_nearest_Si_site_A": 2.39, "Bader_charge_e": 0.12}, "host_atoms_well_off_their_sites": 2, "over_the_lowest_form_eV": {"r²SCAN": 0.0}}, {"form": "B", "atoms_between_sites": ["Ru", "Ru", "Si"], "Si_atom_farthest_off_a_site": {"height_A": 1.3, "neighbours_A": {"Ru": [2.34, 2.37, 2.38, 2.44, 2.47, 2.67, 2.82, 2.9], "Si": [2.48]}, "next_atom_beyond_those_A": 3.14, "Voronoi_volume_A3": 12.9, "from_the_nearest_Si_site_A": 2.3, "Bader_charge_e": 0.72}, "host_atoms_well_off_their_sites": 3, "over_the_lowest_form_eV": {"r²SCAN": 0.15}}, {"form": "C", "antisites": ["Si on Co"], "atoms_between_sites": ["Co"], "Si_atom_farthest_off_a_site": {"height_A": -0.85, "neighbours_A": {"Co": [2.3], "Ru": [2.49, 2.52, 2.52], "Si": [2.64, 2.67, 2.72, 2.76, 2.89, 2.91]}, "next_atom_beyond_those_A": 3.3, "Voronoi_volume_A3": 14.8, "from_the_nearest_Si_site_A": 2.37, "Bader_charge_e": 0.42}, "host_atoms_well_off_their_sites": 2, "over_the_lowest_form_eV": {"r²SCAN": 0.3}}, {"form": "D", "antisites": ["Si on Co"], "atoms_between_sites": ["Co"], "Si_atom_farthest_off_a_site": {"height_A": -1.09, "neighbours_A": {"Co": [2.17], "Si": [2.46, 2.49, 2.51], "Ru": [2.49]}, "next_atom_beyond_those_A": 2.78, "Voronoi_volume_A3": 14.3, "from_the_nearest_Si_site_A": 2.05, "Bader_charge_e": 0.46}, "host_atoms_well_off_their_sites": 2, "over_the_lowest_form_eV": {"r²SCAN": 0.54}}, {"form": "E", "atoms_between_sites": ["Si"], "Si_atom_farthest_off_a_site": {"height_A": -0.49, "neighbours_A": {"Ru": [2.23, 2.36, 2.44], "Co": [2.23, 2.42, 2.66], "Si": [2.24, 2.48, 2.51, 2.57]}, "next_atom_beyond_those_A": 3.22, "Voronoi_volume_A3": 10.6, "from_the_nearest_Si_site_A": 1.91, "Bader_charge_e": 0.87}, "host_atoms_well_off_their_sites": 1, "over_the_lowest_form_eV": {"r²SCAN": 0.73}}, {"form": "F", "atoms_between_sites": ["Si"], "Si_atom_farthest_off_a_site": {"height_A": -0.58, "neighbours_A": {"Ru": [2.2, 2.31, 2.51], "Co": [2.25, 2.32, 2.58], "Si": [2.27, 2.29, 2.39, 2.43]}, "next_atom_beyond_those_A": 3.29, "Voronoi_volume_A3": 9.9, "from_the_nearest_Si_site_A": 1.97, "Bader_charge_e": 0.74}, "host_atoms_well_off_their_sites": 1, "over_the_lowest_form_eV": {"r²SCAN": 1.48}}, {"form": "G", "atoms_between_sites": ["Ru", "Ru", "Si", "Si"], "Si_atom_farthest_off_a_site": {"height_A": -0.14, "neighbours_A": {"Ru": [2.21, 2.29, 2.49, 2.75], "Co": [2.32, 2.68, 2.86], "Si": [2.4, 2.5, 2.52, 2.64]}, "next_atom_beyond_those_A": 3.27, "Voronoi_volume_A3": 11.5, "from_the_nearest_Si_site_A": 1.65, "Bader_charge_e": 1.02}, "host_atoms_well_off_their_sites": 4, "over_the_lowest_form_eV": {"r²SCAN": 1.54}}, {"form": "H", "atoms_between_sites": ["Si", "Si"], "Si_atom_farthest_off_a_site": {"height_A": -0.62, "neighbours_A": {"Co": [2.17, 2.3], "Ru": [2.29, 2.3, 2.37], "Si": [2.31, 2.41, 2.56, 2.72]}, "next_atom_beyond_those_A": 3.27, "Voronoi_volume_A3": 11.1, "from_the_nearest_Si_site_A": 1.43, "Bader_charge_e": 0.78}, "host_atoms_well_off_their_sites": 2, "over_the_lowest_form_eV": {"r²SCAN": 1.93}}], "main_hops": [{"hop": 1, "between_forms": ["E", "F"], "atoms_that_move_A": [["Si", 2.16], ["Si", 1.87]], "Si_at_the_top": {"height_A": -1.18, "neighbours_A": {"Co": [2.16, 2.37, 2.41], "Si": [2.32, 2.4, 2.44], "Ru": [2.32]}, "next_atom_beyond_those_A": 3.04, "Voronoi_volume_A3": 13.0, "Bader_charge_e": 0.46}, "top": "A saddle that converged only to 0.16 eV/Å.", "top_over_its_two_ends_eV": {"r²SCAN": [0.92, 0.17]}, "top_over_the_lowest_form_eV": {"r²SCAN": 1.65}}, {"hop": 2, "between_forms": ["F", "E"], "atoms_that_move_A": [["Si", 1.98], ["Si", 1.67]], "Si_at_the_top": {"height_A": -0.93, "neighbours_A": {"Co": [2.1, 2.34], "Ru": [2.26], "Si": [2.29, 2.37]}, "next_atom_beyond_those_A": 2.65, "Voronoi_volume_A3": 13.0, "Bader_charge_e": 0.57}, "top": "A saddle that converged only to 0.15 eV/Å.", "top_over_its_two_ends_eV": {"r²SCAN": [0.23, 0.98]}, "top_over_the_lowest_form_eV": {"r²SCAN": 1.71}}, {"hop": 3, "between_forms": ["F", "F"], "atoms_that_move_A": [["Si", 1.93], ["Si", 1.86]], "Si_at_the_top": {"height_A": -0.62, "neighbours_A": {"Co": [2.19, 2.29], "Ru": [2.27, 2.32, 2.34], "Si": [2.27, 2.34, 2.45, 2.6]}, "next_atom_beyond_those_A": 2.98, "Voronoi_volume_A3": 10.2, "Bader_charge_e": 0.75}, "top_over_its_two_ends_eV": {"r²SCAN": [0.51, 0.51]}, "top_over_the_lowest_form_eV": {"r²SCAN": 1.99}}], "lowest_route_along_[-101]": {"hops_in_a_repeat": 3, "repeat_A": {"[-101]": 7.52, "[1-21]": 6.51}, "highest_hop": 3, "migration_barrier_eV": {"r²SCAN": 1.99, "PBEsol": 2.19, "RPBE": 1.82}}, "lowest_route_along_[1-21]": {"hops_in_a_repeat": 3, "repeat_A": {"[-101]": 7.52, "[1-21]": 6.51}, "highest_hop": 3, "migration_barrier_eV": {"r²SCAN": 1.99, "PBEsol": 2.19, "RPBE": 1.82}}}], "result": {"in the perfect crystal": {"migration_barrier_eV": {"r²SCAN": 3.03, "PBEsol": 2.78, "RPBE": 2.61}}, "along [-101]": {"migration_barrier_eV": {"r²SCAN": 1.99, "PBEsol": 2.19, "RPBE": 1.82}}, "along [1-21]": {"migration_barrier_eV": {"r²SCAN": 1.99, "PBEsol": 2.19, "RPBE": 1.82}}, "segregation_energy_eV_negative_if_bound": {"r²SCAN": -1.27, "PBEsol": -1.46, "RPBE": -1.27}, "easiest_top_over_the_lowest_state_in_the_perfect_crystal_eV": {"r²SCAN": 0.72, "PBEsol": 0.73, "RPBE": 0.55}, "easiest_direction_less_the_perfect_crystal_eV": {"r²SCAN": -1.04, "PBEsol": -0.6, "RPBE": -0.79}, "agreement": "The methods agree on the sign. In r²SCAN, PBEsol and RPBE the migration barrier is lower along the interface. They span 0.44 eV, or 42% of the largest.", "with_the_segregation_energy_counted": {"about": "That difference plus the segregation energy is the change in the activation energy of the flux that this defect carries, while it's dilute and in equilibrium with the perfect crystal. A strongly bound one soon fills its sites, and then gains less. Another defect may carry more.", "easiest_direction_less_the_perfect_crystal_eV": {"r²SCAN": -2.31, "PBEsol": -2.05, "RPBE": -2.06}, "agreement": "The methods agree on the sign. In r²SCAN, PBEsol and RPBE that flux has a lower activation energy along the interface. They span 0.26 eV, or 11% of the largest."}, "log10_rates": {"about": "The common logarithm of (kT/h) exp(−E/kT), per second, with that migration barrier as E. The prefactor is assumed, and entropies and correlation are left out, so it may be off by a few powers of ten. It's for a defect that is already there.", "at_100_C": {"easiest direction": {"r²SCAN": -14.0, "PBEsol": -16.7, "RPBE": -11.7, "spread": 5.0}, "perfect crystal": {"r²SCAN": -28.0, "PBEsol": -24.7, "RPBE": -22.4, "spread": 5.6}}, "at_400_C": {"easiest direction": {"r²SCAN": -1.8, "PBEsol": -3.2, "RPBE": -0.5, "spread": 2.7}, "perfect crystal": {"r²SCAN": -9.5, "PBEsol": -7.7, "RPBE": -6.4, "spread": 3.1}}}}, "structures": {"of": "the Si interstitial, at the interface, relaxed in r²SCAN", "cell_A": [[9.3964, 3.255, 0.0], [-7.5171, 6.51, 0.0], [5.6379, -1.085, 23.7908]], "interface_at_z_A": 11.9, "symbols": "Co Co Co Co Co Co Co Ru Ru Ru Ru Ru Ru Ru Ru Ru Ru Ru Ru Ru Si Si Si Si Si Si Si Si Si Si Si Si Si Si Co Co Co Co Co Co Co Co Co Co Co Co Co Co Co Co Co Co Co Co Co Co Co Co Co Co Co Co Ru Ru Ru Ru Ru Ru Ru Ru Ru Ru Ru Ru Ru Ru Ru Ru Ru Ru Ru Ru Ru Ru Ru Ru Ru Ru Ru Ru Ru Ru Ru Ru Ru Ru Ru Ru Ru Ru Ru Si Si Si Si Si Si Si Si Si Si Si Si Si Si Si Si Si Si Si Si Si Si Si Si Si Si Si Si Si Si Si Si Si Si Si Si Si Si Si Si Si Si Si Si Si Si Si Si Si Si Si Si Si Si Si Si Si", "lowest_form_A": [[5.69, 7.6, 21.93], [11.17, 4.37, 21.52], [-0.04, 4.4, 21.93], [5.6, 1.03, 21.93], [3.75, 4.34, 21.36], [9.46, 1.16, 21.52], [7.53, 4.24, 21.52], [6.15, 7.72, 19.24], [7.74, 5.47, 19.13], [9.39, 3.26, 19.7], [3.37, 7.49, 19.08], [4.96, 5.23, 18.98], [6.66, 3.1, 19.08], [8.29, 0.73, 19.13], [2.38, 4.94, 18.98], [3.91, 2.86, 18.98], [5.48, 0.58, 19.24], [-0.38, 4.73, 19.24], [1.21, 2.44, 19.08], [12.13, 3.57, 19.13], [-1.89, 5.43, 21.04], [3.79, 1.95, 21.06], [1.66, 5.5, 21.06], [7.39, 1.99, 21.03], [5.8, 5.58, 21.06], [11.48, 2.16, 21.03], [9.28, 5.62, 21.03], [13.09, 3.25, 22.63], [1.9, 3.27, 22.48], [7.53, 0.05, 22.63], [5.6, 3.27, 22.48], [3.75, 6.48, 22.48], [9.39, 3.26, 22.49], [7.54, 6.47, 22.63], [1.87, 7.55, 1.06], [7.46, 4.37, 1.07], [-3.72, 4.33, 0.97], [1.91, 1.11, 1.07], [-0.02, 4.39, 0.97], [-1.92, 7.56, 0.97], [3.75, 4.34, 0.95], [3.75, 6.5, 4.05], [9.39, 3.26, 4.04], [-1.89, 3.27, 4.1], [-3.75, 6.51, 4.1], [1.88, 3.26, 4.05], [-0.02, 6.5, 4.1], [5.62, 3.26, 4.05], [5.56, 5.47, 7.18], [3.75, 8.69, 7.12], [-0.01, 2.16, 7.12], [-1.89, 5.43, 7.23], [3.82, 2.21, 7.18], [1.87, 5.35, 7.18], [7.52, 2.17, 7.12], [7.58, 4.27, 9.97], [5.72, 7.55, 10.48], [1.77, 1.06, 9.97], [-0.02, 4.45, 10.48], [5.54, 1.03, 10.48], [-0.01, 0.0, 8.55], [1.9, 7.7, 9.97], [4.79, 8.38, 12.88], [6.29, 6.25, 12.94], [7.86, 3.97, 12.75], [2.01, 8.09, 12.75], [3.58, 5.85, 13.04], [5.14, 3.74, 13.03], [6.73, 1.42, 12.88], [0.83, 5.59, 12.94], [2.53, 3.44, 13.04], [4.13, 1.19, 12.94], [-1.89, 5.43, 12.28], [-0.28, 3.22, 12.88], [1.36, 0.96, 12.75], [6.24, 7.82, 14.98], [7.8, 5.52, 14.94], [9.39, 3.26, 14.88], [3.43, 7.57, 14.96], [5.08, 5.31, 15.05], [6.7, 3.01, 14.96], [0.71, 7.26, 14.94], [2.25, 5.01, 15.05], [3.92, 2.7, 15.05], [5.52, 0.45, 14.98], [-0.5, 4.76, 14.99], [1.12, 2.45, 14.96], [2.74, 0.24, 14.94], [4.75, 8.44, 17.09], [6.38, 6.24, 17.06], [8.0, 3.92, 17.05], [9.51, 1.72, 17.05], [3.58, 5.99, 16.98], [5.25, 3.67, 16.98], [6.79, 1.42, 17.09], [0.79, 5.67, 17.06], [2.41, 3.37, 16.98], [4.07, 1.12, 17.07], [-1.89, 5.43, 17.14], [-0.3, 3.16, 17.09], [10.65, 4.13, 17.05], [-5.64, 5.43, 0.36], [-0.01, 2.18, 0.36], [-1.89, 5.43, 0.12], [3.77, 2.18, 0.16], [1.87, 5.4, 0.17], [-0.01, 8.68, 0.36], [5.61, 5.44, 0.17], [9.39, 3.26, 1.78], [-1.88, 3.28, 1.8], [-3.75, 6.49, 1.8], [1.86, 3.3, 1.77], [-0.04, 6.51, 1.8], [5.59, 3.23, 1.77], [3.78, 6.49, 1.77], [-3.76, 4.34, 3.29], [1.88, 1.08, 3.34], [-0.01, 4.35, 3.29], [-1.89, 7.6, 3.29], [3.75, 4.34, 3.27], [1.86, 7.59, 3.34], [7.5, 4.36, 3.34], [3.76, 8.67, 4.81], [-0.01, 2.18, 4.81], [-1.89, 5.43, 4.88], [3.76, 2.17, 4.85], [1.87, 5.41, 4.85], [7.5, 2.17, 4.81], [5.62, 5.43, 4.85], [-1.9, 3.28, 6.38], [-3.74, 6.51, 6.38], [1.88, 3.23, 6.32], [-0.02, 6.49, 6.38], [5.65, 3.28, 6.32], [3.73, 6.52, 6.32], [9.39, 3.26, 6.24], [5.65, 7.6, 7.99], [1.95, 1.14, 7.76], [-0.02, 4.36, 7.99], [5.62, 1.07, 7.99], [3.75, 4.34, 7.84], [1.88, 7.51, 7.76], [7.43, 4.38, 7.76], [-0.06, 2.31, 9.35], [-1.89, 5.43, 9.51], [3.75, 2.14, 9.47], [1.85, 5.44, 9.47], [7.41, 2.06, 9.35], [5.66, 5.44, 9.47], [3.89, 8.65, 9.35], [7.6, 6.27, 10.98], [3.5, 0.04, 10.98], [1.54, 2.93, 11.07], [0.15, 6.71, 10.98], [6.07, 3.14, 11.07], [3.63, 6.95, 11.07], [9.39, 3.26, 11.02], [3.75, 4.34, 10.94]], "top_of_the_easiest_route_A": [[5.69, 7.6, 21.93], [11.17, 4.37, 21.52], [-0.04, 4.4, 21.93], [5.6, 1.03, 21.93], [3.75, 4.34, 21.36], [9.46, 1.16, 21.52], [7.53, 4.24, 21.52], [6.15, 7.72, 19.24], [7.74, 5.47, 19.13], [9.39, 3.26, 19.7], [3.37, 7.49, 19.08], [4.96, 5.23, 18.98], [6.66, 3.1, 19.08], [8.29, 0.73, 19.13], [2.38, 4.94, 18.98], [3.91, 2.86, 18.98], [5.48, 0.58, 19.24], [-0.38, 4.73, 19.24], [1.21, 2.44, 19.08], [12.13, 3.57, 19.13], [-1.89, 5.43, 21.04], [3.79, 1.95, 21.06], [1.66, 5.5, 21.06], [7.39, 1.99, 21.03], [5.8, 5.58, 21.06], [11.48, 2.16, 21.03], [9.28, 5.62, 21.03], [13.09, 3.25, 22.63], [1.9, 3.27, 22.48], [7.53, 0.05, 22.63], [5.6, 3.27, 22.48], [3.75, 6.48, 22.48], [9.39, 3.26, 22.49], [7.54, 6.47, 22.63], [1.85, 7.55, 1.06], [7.44, 4.36, 1.06], [-3.74, 4.33, 0.96], [1.89, 1.11, 1.06], [-0.04, 4.38, 0.96], [-1.94, 7.56, 0.96], [3.73, 4.34, 0.95], [3.71, 6.5, 4.06], [9.35, 3.26, 4.05], [-1.94, 3.27, 4.08], [-3.81, 6.51, 4.09], [1.84, 3.27, 4.04], [-0.07, 6.49, 4.07], [5.56, 3.27, 4.04], [5.53, 5.44, 7.2], [3.71, 8.66, 7.09], [-0.09, 2.2, 7.04], [-1.97, 5.42, 7.19], [3.7, 2.22, 7.18], [1.81, 5.39, 7.17], [7.39, 2.14, 6.99], [7.45, 4.21, 10.06], [5.66, 7.58, 10.46], [1.8, 1.14, 9.99], [-0.11, 4.35, 10.34], [5.49, 1.02, 10.41], [3.67, 4.43, 10.6], [1.77, 7.59, 10.03], [4.79, 8.39, 12.88], [6.29, 6.26, 12.92], [7.76, 4.03, 12.86], [2.11, 8.13, 12.78], [3.6, 5.85, 13.02], [5.12, 3.75, 13.01], [6.73, 1.39, 12.89], [0.85, 5.6, 12.88], [2.55, 3.48, 13.0], [4.16, 1.18, 12.93], [-1.9, 5.4, 12.24], [-0.22, 3.17, 12.79], [1.55, 1.0, 12.84], [6.26, 7.81, 14.98], [7.81, 5.55, 14.96], [9.41, 3.27, 14.92], [3.46, 7.58, 14.98], [5.1, 5.3, 15.04], [6.69, 2.99, 14.98], [0.74, 7.26, 14.92], [2.25, 5.02, 15.02], [3.94, 2.7, 15.02], [5.5, 0.44, 15.02], [-0.48, 4.76, 14.93], [1.13, 2.46, 14.94], [2.79, 0.22, 14.98], [4.77, 8.44, 17.1], [6.38, 6.23, 17.07], [8.0, 3.93, 17.06], [9.51, 1.72, 17.06], [3.58, 5.98, 16.97], [5.25, 3.67, 16.98], [6.8, 1.41, 17.09], [0.8, 5.67, 17.05], [2.42, 3.38, 16.96], [4.08, 1.13, 17.08], [-1.87, 5.41, 17.15], [-0.29, 3.18, 17.09], [10.68, 4.14, 17.05], [-5.67, 5.43, 0.36], [-0.03, 2.17, 0.36], [-1.9, 5.43, 0.12], [3.76, 2.19, 0.16], [1.85, 5.4, 0.16], [-0.03, 8.68, 0.36], [5.59, 5.44, 0.16], [9.36, 3.26, 1.78], [-1.9, 3.28, 1.79], [-3.78, 6.48, 1.8], [1.84, 3.3, 1.76], [-0.06, 6.51, 1.79], [5.57, 3.23, 1.76], [3.76, 6.5, 1.77], [-3.81, 4.34, 3.29], [1.84, 1.09, 3.34], [-0.05, 4.34, 3.28], [-1.94, 7.6, 3.29], [3.7, 4.35, 3.27], [1.82, 7.58, 3.34], [7.46, 4.35, 3.34], [3.7, 8.67, 4.8], [-0.05, 2.18, 4.77], [-1.94, 5.42, 4.86], [3.7, 2.18, 4.85], [1.82, 5.42, 4.84], [7.45, 2.17, 4.74], [5.57, 5.43, 4.86], [-2.0, 3.28, 6.37], [-3.82, 6.53, 6.37], [1.82, 3.26, 6.33], [-0.08, 6.46, 6.35], [5.53, 3.3, 6.33], [3.68, 6.49, 6.35], [9.32, 3.25, 6.32], [5.56, 7.59, 8.0], [1.78, 1.09, 7.77], [-0.08, 4.37, 7.93], [5.5, 1.05, 7.93], [3.68, 4.36, 8.02], [1.8, 7.6, 7.78], [7.44, 4.32, 7.79], [-0.1, 2.23, 9.22], [-1.98, 5.41, 9.44], [3.69, 2.23, 9.46], [1.82, 5.4, 9.44], [7.36, 2.07, 9.12], [5.54, 5.44, 9.48], [3.7, 8.71, 9.35], [3.46, 0.04, 10.96], [1.7, 3.18, 10.89], [-0.06, 6.51, 10.88], [5.59, 3.21, 10.83], [3.61, 6.8, 10.94], [8.0, 2.35, 11.28], [7.52, 6.32, 10.92], [9.42, 4.21, 11.22]]}, "notes_on_the_results": {"doubts": ["For the Si interstitial, at the interface: the host can rebuild around it into a structure that is 0.46 eV lower in r²SCAN, at the relaxations' settings. That was set aside, so its forms here are only metastable, and a route through rebuilt ones might have a lower top.", "For the Si interstitial, at the interface: its lowest form has an atom on another element's site, and might come apart.", "For the Si interstitial, in the perfect crystal: its lowest form has an atom on another element's site, and might come apart."]}, "run_times": ["search for forms and paths on the learned potential PET-MAD (158 atoms): 3,813 s on 16 vCPUs (AMD EPYC).", "r²SCAN relaxations of forms, paths and saddles in the DFT code, 18 runs (97 to 158 atoms): 170 to 3,823 s each on 8 vCPUs (AMD EPYC, Intel Xeon).", "search for forms and paths on the learned potential PET-MAD, 8 runs (97 to 158 atoms): 2 to 579 s each on 8 vCPUs (AMD EPYC, Intel Xeon).", "r²SCAN single point, with a search for lower electronic states, in the DFT code, 11 runs (158 atoms): 1,022 to 1,915 s each on 16 vCPUs (AMD EPYC, AMD EPYC 9755, Intel Xeon, Intel Xeon 6975P-C, Intel Xeon Platinum 8488C).", "PBEsol stresses of the perfect crystal, for its lattice, in the DFT code (3 atoms): 6 s on 16 vCPUs (AMD EPYC).", "PBEsol single point, with a search for lower electronic states, in the DFT code, 2 runs (158 atoms): 30 to 31 s each on one H100.", "RPBE stresses of the perfect crystal, for its lattice, in the DFT code (3 atoms): 6 s on 16 vCPUs (AMD EPYC).", "RPBE single point, with a search for lower electronic states, in the DFT code, 2 runs (158 atoms): 29 to 37 s each on one H100.", "r²SCAN single point, with a search for lower electronic states, in the DFT code (157 atoms): 53 s on one H200.", "PBEsol single point, with a search for lower electronic states, in the DFT code (157 atoms): 27 s on one H200.", "RPBE single point, with a search for lower electronic states, in the DFT code (157 atoms): 34 s on one H200.", "r²SCAN single point, with a search for lower electronic states, in the DFT code, 6 runs (96 to 97 atoms): 333 to 702 s each on 8 vCPUs (AMD EPYC).", "PBEsol single point, with a search for lower electronic states, in the DFT code, 3 runs (96 to 97 atoms): 149 to 208 s each on 8 vCPUs (AMD EPYC).", "RPBE single point, with a search for lower electronic states, in the DFT code, 3 runs (96 to 97 atoms): 137 to 259 s each on 8 vCPUs (AMD EPYC, Intel Xeon).", "r²SCAN relaxation (97 atoms): 82 s on 8 vCPUs (AMD EPYC).", "r²SCAN relaxation (325 atoms): 16 s on one H100.", "r²SCAN single point, with a search for lower electronic states, in the DFT code, 2 runs (324 to 325 atoms): 81 to 88 s each on one H100."]}